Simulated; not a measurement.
{"property": "how strain changes a point defect's energies", "host": "wurtzite ZnO", "formula": "ZnO", "defect": "In on a site of Zn", "symbol": "In_Zn", "method": "Plane-wave PAW DFT, in a supercell of 140 sites with one k-point away from Γ, Gaussian smearing of 0.01 eV and no symmetry, at 0 K and without vibrations, dispersion or spin–orbit coupling. Each charge starts from its own lowest site, structure and spin, which a search of many sites, rebonded shapes and random moves had found in r²SCAN and HSE06, without strain and with an older build. HSE06 relaxed the atoms to 0.005 eV/Å without strain, and to 0.01 at each strain of the series. DD-r²SCAN and r²SCAN each moved the atoms again, without strain. Each method has its own lattice and elastic constants, and its cutoff's middle is 510 eV in HSE06, 570 eV in DD-r²SCAN and 570 eV in r²SCAN. DD-r²SCAN is a dielectric-dependent global hybrid on r²SCAN, whose 23.1% of exact exchange is the inverse of r²SCAN's optical permittivity. Each relaxed cell was searched for lower electronic states. A strained one starts from the unstrained structure and magnetic order, so another form may come lower under strain. Dipoles come from the stress less the perfect supercell's, averaged over the defect's own symmetry. Charged formation energies have Kumagai and Oba's correction, with r²SCAN's static permittivity and its slope in the strain. Their dipoles take the band edge's own slope, in place of the program's estimated offset.", "known_error": "Against measurements, and as a share of their mean size, HSE06 missed the volumes of 12 dopants in Si, Ge, GaAs and diamond by 20% on average, the pressure shifts of 16 levels in Si, Ge, GaAs and InP by 19%, and the traceless dipoles of 6 defects in Si and diamond by 26%, with every clear sign right. Most of those levels' shifts are largely the band's own. No other host was checked, and so no oxide or nitride.", "definitions": "Strain and stress are positive in tension. The conventional cell's a lies along x and its b in the plane of x and y, and tensors are listed as xx, yy, zz, yz, xz and xy. The elastic dipole is minus the formation energy's slope in the strain, with the atoms' chemical potentials fixed. The relaxation volume is that energy's slope in the pressure, where 1 Å³ is 6.24 meV/GPa. It's the crystal's change of volume at a fixed number of sites. An atom's listed neighbours are only its nearest, and may leave out bonds that are over about a tenth longer. A charged defect's values depend on where its electrons go, and have the Fermi level tied to the valence band's top unless they name the conduction band. Where a strain splits either edge, dipoles and slopes take its mean, while the series takes the highest valence state and the lowest conduction one. Under biaxial strain the crystal is a film on the named plane with a free face, and under uniaxial stress a bar along the named direction with free sides, both by linear elasticity. The values hold only for the printed form and its copies under the host's symmetry. Any form on an unlike site or along an unlike bond (basal instead of along c, or the reverse) wasn't strained, though it can lie close in energy and have slopes of the other sign.", "notes": [], "host_crystal": {"space_group": "P6_3mc", "a_b_c_Å": {"HSE06": [3.249, 3.249, 5.221], "DD-r²SCAN": [3.226, 3.226, 5.176], "r²SCAN": [3.236, 3.236, 5.211]}, "volume_per_atom_Å3": {"HSE06": 11.94, "DD-r²SCAN": 11.66, "r²SCAN": 11.81}, "bulk_modulus_GPa": {"HSE06": 145, "DD-r²SCAN": 158, "r²SCAN": 150}, "elastic_constants_in_HSE06_GPa": {"C11": 213, "C12": 121, "C13": 105, "C33": 219, "C44": 43, "C66": 46}, "band_gap_eV": {"HSE06": 2.52, "DD-r²SCAN": 3.41, "r²SCAN": 1.26}, "gap_under_pressure_meV_per_GPa": {"HSE06": 16.1, "DD-r²SCAN": 15.4, "r²SCAN": 10.3}, "dipole_to_add_per_unit_charge_for_the_conduction_band_in_HSE06_eV": [1.6, 1.6, 3.6, 0.0, 0.0, 0.0]}, "states": [{"charge": 1, "net_spin_μB": 0, "structure_in_HSE06": {"point_group_within_0.1_Å": "3m", "in_words": "One In has 4 O at 2.05 to 2.06 Å, and lies on a site of Zn, which in the perfect crystal has 4 neighbours at a mean 1.98 Å.", "nearest_atoms_Å": ["In 0.00 0.00 0.00", "O 0.00 -1.95 -0.61", "O 1.69 0.98 -0.61", "O -1.69 0.98 -0.61", "O 0.00 0.00 2.06"]}, "Bader_charges_and_volumes_in_HSE06": "In +1.87 e and 13.7 Å³; the perfect host's O -1.31 e and 13.4 Å³; the perfect host's Zn +1.31 e and 10.4 Å³", "elastic_dipole_eV": {"HSE06": [8.4, 8.4, 6.4, 0.0, 0.0, 0.0], "DD-r²SCAN": [9.1, 9.1, 6.9, 0.0, 0.0, 0.0], "r²SCAN": [9.2, 9.2, 7.3, 0.0, 0.0, 0.0]}, "relaxation_volume_Å3": {"HSE06": 8.5, "DD-r²SCAN": 8.4, "r²SCAN": 9.2}, "relaxation_volume_with_the_Fermi_level_at_the_conduction_band_Å3": {"HSE06": 11.1, "DD-r²SCAN": 10.9, "r²SCAN": 10.8}, "slopes_of_the_formation_energy": {"meV_per_%_of_biaxial_strain": {"(0 0 1)": {"HSE06": -108, "DD-r²SCAN": -110, "r²SCAN": -110}}, "meV_per_%_of_strain_under_uniaxial_stress": {"[1 0 0]": {"HSE06": -30, "DD-r²SCAN": -30, "r²SCAN": -29}}}}], "agreement_of_the_methods": "Each of the defect's volumes and slopes has 3 methods. Of the 4 that aren't close to zero, they agree on every sign, and their range is a median 4% of the largest size.", "series_in_HSE06": {"hydrostatic_pressure": {"volume_change_%": [-1.5, 0.0, 1.5], "pressure_GPa": [2.25, 0.0, -2.1], "band_gap_eV": [2.559, 2.524, 2.489], "charge_+1": {"change_in_formation_energy_meV": [117, 0, -112], "the_same_at_the_conduction_band_meV": [152, 0, -148], "mean_distance_from_In_to_its_4_nearest_O_Å": [2.046, 2.052, 2.058]}}, "biaxial_strain_on_(0 0 1)": {"strain_%": [-2.0, -1.0, 0.0, 1.0, 2.0], "stress_GPa": [-4.88, -2.39, 0.0, 2.27, 4.43], "volume_change_per_unit_strain": 1.04, "band_gap_eV": [2.508, 2.519, 2.524, 2.523, 2.516], "rise_of_the_valence_top_beyond_its_mean_slope_meV": [2, 1, 0, 1, 3], "charge_+1": {"change_in_formation_energy_meV": [210, 107, 0, -110, -222], "the_same_at_the_conduction_band_meV": [194, 102, 0, -111, -230], "mean_distance_from_In_to_its_4_nearest_O_Å": [2.042, 2.047, 2.052, 2.057, 2.064]}}, "uniaxial_stress_along_[1 0 0]": {"strain_%": [-1.0, 0.0, 1.0], "stress_GPa": [-1.33, 0.0, 1.3], "volume_change_per_unit_strain": 0.29, "band_gap_eV": [2.506, 2.524, 2.507], "rise_of_the_valence_top_beyond_its_mean_slope_meV": [17, 0, 16], "charge_+1": {"change_in_formation_energy_meV": [47, 0, -15], "the_same_at_the_conduction_band_meV": [29, 0, -32], "mean_distance_from_In_to_its_4_nearest_O_Å": [2.05, 2.052, 2.053]}}}, "run_times": ["HSE06 relaxation and search for lower states of the perfect supercell, in the DFT code (140 atoms): 24 s on one H200.", "HSE06 relaxation and search for lower states, in the DFT code (140 atoms): 42 s on one H100.", "HSE06 relaxations and searches for lower states under strain of the perfect supercell, in the DFT code (140 atoms): 40 s on one H100.", "HSE06 relaxations and searches for lower states under strain of the perfect supercell, in the DFT code, 2 runs (140 atoms): 40 to 72 s each on one H200.", "HSE06 relaxations and searches for lower states under strain, in the DFT code (140 atoms): 157 s on one H100.", "DD-r²SCAN relaxation and search for lower states of the perfect supercell, in the DFT code (140 atoms): 31 s on one H200.", "DD-r²SCAN relaxation and search for lower states, in the DFT code (140 atoms): 40 s on one H100.", "r²SCAN relaxation and search for lower states of the perfect supercell, in the DFT code (140 atoms): 112 s on 8 vCPUs (AMD EPYC).", "r²SCAN relaxation and search for lower states, in the DFT code (140 atoms): 341 s on 8 vCPUs (Intel Xeon)."]}